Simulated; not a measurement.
{"material": "amorphous As₁₄Ge₆Te₈₀", "family": "chalcogenide glasses", "design": {"Ge": 6, "As": 14, "Sb": 0, "Si": 0, "Ga": 0, "chalcogens": {"Te": 100}}, "nominal_atomic_percent": {"As": 14, "Ge": 6, "Te": 80.0}, "method": "One small cell of this glass, which a learned potential quenched from the melt. r²SCAN-D3 in the DFT code relaxed the atoms without spin, in a cell whose volume the potential had set, and HSE06 was run on the result. A gap lies between a cell's highest filled and lowest empty levels at Γ. The gap without tail states leaves about four orbitals per hundred atoms out of each band. The formation energy is from the elements' crystals, with no correction. The quench is many orders of magnitude faster than any real melt's, and the glass has no hydrogen or pores, so a deposited film may be denser or lighter. This composition may crystallise or unmix when it is really melted. In tests r²SCAN-D3 lowered the potential's resting cells by 20 to 75 meV/atom, so the potential's structures are approximate.", "check_against_measurements": "None of these values has been checked against measurements.", "atoms_in_the_cell": {"As": 10, "Ge": 5, "Te": 62}, "shows_crystalline_order": false, "formation_energy_ev_per_atom": 0.095, "r2scan_gap_ev": 0.3, "r2scan_gap_without_tail_states_ev": 0.965, "hse06_gap_ev": 0.472, "hse06_gap_without_tail_states_ev": 1.295, "relaxation": {"converged": true, "steps": 32, "energy_change_ev": -3.208, "largest_force_left_ev_per_angstrom": 0.044}, "structure_from_the_learned_potential": {"cubic_cell_side_angstrom": 13.907, "positions_angstrom": {"As": [[9.592, 8.821, 2.326], [2.369, 8.393, 3.664], [9.593, 1.004, 6.51], [12.655, 8.002, 4.127], [5.518, 2.35, 2.418], [10.327, 7.913, 11.633], [6.345, 2.76, 8.32], [0.549, 9.604, 11.123], [12.413, 3.831, 1.113], [13.078, 12.59, 6.171]], "Ge": [[6.181, 6.833, 12.581], [5.95, 9.284, 2.004], [8.021, 9.95, 9.729], [0.856, 5.482, 6.103], [3.332, 0.687, 13.651]], "Te": [[6.838, 6.961, 2.853], [3.443, 2.747, 6.269], [3.023, 1.39, 2.243], [9.703, 1.865, 0.497], [11.835, 11.518, 10.73], [8.786, 2.757, 11.833], [11.939, 0.567, 7.652], [9.435, 13.16, 4.502], [5.822, 0.869, 12.93], [12.366, 6.439, 6.245], [8.37, 4.057, 1.932], [10.437, 9.229, 4.791], [2.768, 1.058, 9.902], [0.603, 5.478, 1.564], [10.528, 2.972, 5.043], [4.341, 5.87, 2.33], [11.577, 13.777, 13.197], [12.147, 4.732, 12.546], [8.937, 0.262, 10.61], [7.981, 10.895, 2.185], [12.077, 13.113, 3.773], [2.558, 7.896, 11.708], [13.415, 7.836, 9.447], [5.708, 13.148, 5.005], [1.799, 11.008, 9.236], [2.869, 12.059, 13.224], [6.295, 1.965, 4.954], [8.976, 11.582, 7.934], [5.376, 9.22, 13.361], [6.618, 0.237, 9.057], [7.043, 7.786, 6.583], [8.77, 3.831, 8.699], [3.611, 12.993, 6.927], [10.732, 5.48, 2.389], [4.146, 10.342, 3.585], [0.408, 13.28, 9.947], [1.415, 8.782, 1.242], [1.961, 2.368, 12.202], [12.316, 7.992, 13.506], [11.565, 10.192, 1.136], [11.458, 10.246, 8.232], [9.185, 10.272, 12.06], [6.509, 0.042, 1.564], [5.56, 6.397, 10.056], [5.123, 3.692, 10.501], [13.673, 0.637, 0.907], [1.194, 5.826, 10.512], [4.776, 5.241, 6.258], [8.754, 4.851, 6.041], [1.297, 4.157, 3.889], [0.819, 11.678, 1.117], [12.428, 2.435, 10.915], [0.885, 3.457, 7.745], [12.13, 4.17, 8.727], [0.526, 9.696, 5.08], [2.796, 7.069, 6.876], [1.409, 13.805, 5.384], [8.744, 7.6, 8.839], [5.329, 9.955, 7.13], [5.43, 10.071, 9.902], [4.706, 4.923, 13.657], [8.717, 6.284, 12.953]]}}, "structure_relaxed_by_dft": {"cubic_cell_side_angstrom": 13.907, "positions_angstrom": {"As": [[9.504, 8.708, 2.729], [2.269, 8.445, 3.34], [9.908, 1.182, 6.285], [12.783, 7.901, 4.383], [6.014, 1.456, 1.778], [9.899, 8.411, 11.649], [6.365, 3.1, 8.244], [1.214, 9.059, 11.346], [12.032, 3.684, 1.065], [13.261, 12.396, 6.263]], "Ge": [[6.159, 7.085, 12.767], [5.804, 9.367, 2.289], [7.816, 10.496, 9.537], [0.968, 5.259, 6.054], [3.306, 0.362, 13.624]], "Te": [[6.203, 7.031, 3.369], [3.475, 2.767, 5.934], [3.436, 1.031, 2.221], [9.255, 2.424, 0.811], [12.314, 11.746, 10.658], [8.575, 3.304, 11.877], [12.08, 0.444, 7.546], [9.769, 13.658, 4.087], [5.628, 0.114, 12.457], [12.579, 6.413, 6.52], [8.331, 4.55, 2.247], [10.61, 9.117, 5.097], [3.647, 1.287, 10.177], [0.132, 5.465, 1.769], [11.106, 3.335, 5.48], [4.198, 5.551, 2.169], [11.921, 0.148, 13.486], [12.268, 4.284, 12.396], [9.117, 0.921, 10.615], [7.784, 10.626, 3.413], [12.392, 12.861, 3.809], [2.804, 6.966, 11.74], [13.187, 7.437, 10.611], [5.996, 12.977, 5.269], [1.69, 9.961, 8.897], [2.579, 11.844, 13.206], [6.715, 1.602, 4.333], [9.214, 11.81, 7.76], [5.177, 9.338, 13.671], [6.76, 0.58, 9.017], [6.902, 8.014, 6.567], [8.677, 4.245, 8.742], [3.567, 13.144, 6.774], [11.006, 5.816, 2.351], [3.788, 10.568, 3.425], [0.863, 12.521, 9.503], [0.893, 8.847, 1.083], [1.897, 2.1, 12.304], [11.973, 8.522, 13.305], [10.731, 10.357, 1.137], [11.363, 10.254, 8.522], [8.822, 10.784, 11.973], [6.693, 12.973, 0.948], [5.284, 7.193, 10.268], [4.701, 3.931, 10.156], [13.799, 1.429, 1.078], [1.02, 5.272, 9.831], [4.931, 5.16, 6.334], [8.788, 4.733, 5.837], [1.382, 3.944, 3.796], [0.495, 11.563, 1.066], [12.216, 1.791, 11.159], [1.137, 3.127, 7.591], [12.349, 4.122, 9.03], [0.75, 9.59, 5.144], [2.885, 7.049, 6.442], [1.396, 13.611, 5.034], [8.143, 7.887, 9.034], [4.89, 10.239, 6.749], [5.233, 10.931, 9.485], [5.274, 4.765, 13.661], [8.668, 6.738, 13.265]]}}, "run_times": ["a learned potential's quench at 0.5 K/ps in LAMMPS, 4 melts to a run, 4 runs (400 atoms): 4,090 to 6,691 s each on 4 vCPUs (AMD EPYC, Intel Xeon).", "a learned potential's quench of 6 small cells in LAMMPS (83 atoms): 323 s on 4 vCPUs (AMD EPYC).", "r²SCAN-D3 relaxation, 6 runs (77 to 83 atoms): 162 to 486 s each on 16 vCPUs (AMD EPYC, Intel Xeon).", "r²SCAN-D3 single point, 6 runs (77 to 83 atoms): 9 to 21 s each on 16 vCPUs (AMD EPYC, Intel Xeon).", "HSE06 single point, 6 runs (77 to 83 atoms): 25 to 51 s each on 16 vCPUs (AMD EPYC)."]}